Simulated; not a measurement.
{"material": "Pbam PbZrO₃(100) on R-3m NaInS₂(10-14)", "family": "junctions of semiconductors and insulators", "design": {"substrate": "NaInS2", "film": "PbZrO3", "fit": 1}, "method": "One abrupt interface between two stoichiometric slabs in vacuum, at 0 K, with the film strained to the substrate. Indices are on the axes of each space group's standard setting. Each crystal was relaxed beforehand in r²SCAN+rVV10 in VASP. The learned potential PET-MAD ranked its faces and endings, and with D3 chose the arrangement, and but for magnetic metals and some other magnets set the film's thinning and inner displacements and each slab's far face, which DFT holds as they are. r²SCAN+rVV10 in our DFT code (PAW, 480 eV, dipole correction) relaxed up to 6 Å on each side of the interface, and the same atoms of each slab alone, for up to three pairs of endings. The values are those of the pair with the highest work of separation less the cost of its two cuts, which is the potential's less what the bare slabs gain in DFT. Band edges are those of the unstrained bulk crystals in HSE06, plus any spin–orbit shift from r²SCAN in VASP, lined up by the atoms' potentials in each slab's middle, and followed to the interface along any field there.", "check_against_measurements": {"summary": "The valence offsets were compared with published measurements on 103 pairs, whatever face was measured, and the conduction offsets on 40, many of them derived from measured gaps. They were 0.91 and 0.93 eV off (root mean square). Half of the valence offsets were within 0.38 eV, but 19 missed by over 1 eV, and the worst by 3.9 eV. Sorted afterwards, those with a face that is said to be made neutral by a partly filled plane, or with a warning of a field, did no better than predicting no change, and those with a gap of over 6 eV were about 1.2 eV off. The work and the dipole are unchecked. About a fifth of the library was added after this comparison: most of its magnets, ordered alloys and semimetals, every crystal of over 24 atoms, and those with Pr, Nd or a noble gas.", "properties": {"valence offset": {"bar": "missed, with a mean error in a change of 0.92 eV, against a bar of 0.35 and 1.76 for predicting no change", "least_change_taken_as_resolved": "0.95 eV"}, "conduction offset": {"bar": "missed, with a mean error in a change of 0.70 eV, against a bar of 0.35 and 1.42 for predicting no change", "least_change_taken_as_resolved": "0.95 eV"}}}, "known_limit": "Our DFT code often warns that a k-mesh, which is shifted off Γ, lacks the crystal's symmetry. For 107 bulk crystals with that warning, the HSE06 gaps were within 0.1 eV of VASP's. Its effect on the slabs is untested.", "warnings": ["Only those faces of PbZrO₃ that have small cells were tried, so it may have one of lower energy.", "Nothing tests how far the two crystals would react in time, or whether this interface could be grown. Other faces, endings or oxygen contents can give very different values."], "caution": "Some of these results are doubtful; see the notes after them.", "substrate": {"formula": "NaInS2", "space_group": "R-3m", "lattice_lengths_A": [3.808, 3.808, 19.697], "face": "(10-14)", "cells_in_the_ending": 1, "outer_planes_before_relaxing": "NaInS₂, NaInS₂ at 2.8 Å", "on_the_relaxed_bare_face": "each element's outermost atom lies at a depth of 0.0 Å for S, 0.2 Å for Na and 0.4 Å for In", "hse06_gap_eV": 2.8, "r2scan_rvv10_gap_without_spin_orbit_coupling_eV": 2.29, "spin_orbit_coupling_included": true, "bare_ionisation_energy_eV": 6.07, "bare_electron_affinity_eV": 3.27}, "film": {"formula": "PbZrO3", "space_group": "Pbam", "lattice_lengths_A": [5.88, 11.804, 8.193], "face": "(100)", "cells_in_the_ending": 1, "outer_planes_before_relaxing": "O₂, Pb₂Zr₂ at 0.4 Å, O₆ at 1.7 Å, O₂ at 1.9 Å (the cut goes through a plane of Pb₃Zr₄O₃, and leaves it partly filled, with Pb₂Zr₂O)", "on_the_relaxed_bare_face": "each element's outermost atom lies at a depth of 0.0 Å for O, 0.7 Å for Zr and 0.9 Å for Pb", "note": "The lattice lengths are the unstrained crystal's, and the bare levels the strained film's.", "hse06_gap_eV": 3.53, "r2scan_rvv10_gap_without_spin_orbit_coupling_eV": 3.12, "spin_orbit_coupling_included": true, "bare_ionisation_energy_eV": 5.64, "bare_electron_affinity_eV": 2.11}, "fit": "1 cell of PbZrO₃(100) on 3 of NaInS₂(10-14), with [001] along [20-2-1], in 90.3 Å² and 224 atoms; the film is strained by −3.2% and −3.5% in the plane and +3.2% along its normal", "values": {"valence_offset_eV": -0.14, "conduction_offset_eV": 0.59, "work_of_separation_J_per_m2": 0.67, "shortest_distance_across_A": 2.2, "interface_dipole_eV": -0.57, "alignment": "between types I and II, as the two valence edges are nearly level"}, "standard_errors": {"work_of_separation_J_per_m2": 0.03, "valence_offset_eV": 0.27, "conduction_offset_eV": 0.27, "interface_dipole_eV": 0.14, "shortest_distance_across_A": 0.02}, "definitions": {"valence_offset_eV": "The film's valence edge less the substrate's.", "conduction_offset_eV": "The film's conduction edge less the substrate's.", "work_of_separation_J_per_m2": "The energy to part the interface into two relaxed slabs, with the film still strained.", "shortest_distance_across_A": "The shortest distance between an atom of the substrate and one of the film.", "interface_dipole_eV": "How far joining raises the film's levels against the substrate's, from where a common vacuum level puts them.", "standard_errors": "Rough allowances for tied endings, a field in a slab, charge in r²SCAN's bands or a semimetal's gap on the k-mesh. They aren't statistical, and leave out the method's own error."}, "search": ["the learned potential PET-MAD, with D3's dispersion, relaxed 32 placings of 2 pairs of endings, and has a work of separation of 0.66 J/m² for this one", "NaInS₂ ends, before relaxing and in one cell of its face, in NaInS₂, NaInS₂ at 2.8 Å", "PbZrO₃ ends, before relaxing and in one cell of its face, in O₂, Pb₂Zr₂ at 0.4 Å, O₆ at 1.7 Å, O₂ at 1.9 Å (the cut goes through a plane of Pb₃Zr₄O₃, and leaves it partly filled, with Pb₂Zr₂O)"], "other_endings": ["in the same DFT with PbZrO₃ ending in PbO₂, PbZr₂ at 0.4 Å, O₆ at 1.7 Å, O₂ at 1.9 Å (the cut goes through a plane of Pb₂Zr₄O₂, and leaves it partly filled, with PbZr₂O₂), which ranks 0.05 J/m² behind: valence offset +0.40 eV, conduction offset +1.13 eV, dipole −0.29 eV and work of separation 0.61 J/m², with a bare ionisation energy of 5.39 eV for PbZrO₃ and O–In nearest across (its joined cell's furthest atom, of O, moved 0.78 Å)", "another pair of endings ties with the first, in this ranking or in the potential's alone, so its values could have come first"], "bonding": "shortest distance across 2.20 Å (O–In, the film's atom first); contacts within 1.17 times their covalent radii and 0.7 Å of both atoms' shortest: O–In 1.1 per nm² at 2.20 Å, O–Na 2.2 per nm² at 2.23–2.24 Å, Zr–S 2.2 per nm² at 2.86–3.13 Å, Pb–Na 1.1 per nm² at 3.26 Å, Pb–In 1.1 per nm² at 3.33 Å", "structure": {"cell_A": [[0.0, 7.902, 0.0], [-11.423, 0.0, 0.0], [0.0, 0.0, 56.0]], "symbols": "S Na In S S Na In S S Na In S S Na In S S Na In S S Na In S S Na In S S Na In S S Na In S S Na In S S Na In S S Na In S S Na In S S Na In S S Na In S S Na In S S Na In S S Na In S S Na In S S Na In S S Na In S O O Zr Zr Pb Pb O O O O O O O O O Pb Pb O Zr Zr Zr Zr O Pb Pb O O O O O O O O O O Pb Pb O Zr Zr Zr Zr O Pb Pb O O O O O O O O O O Pb Pb O Zr Zr Zr Zr O Pb Pb O O O O O O O O O O Pb Pb O Zr Zr Zr Zr O Pb Pb O O O O O O O O O O Pb Pb O Zr Zr Zr Zr O Pb Pb O O O O O O O O O O Pb Pb O Zr Zr Zr Zr O Pb Pb O O O O O O O O O Pb Pb Zr Zr O O", "substrate_atoms": 84, "positions_from_the_learned_potential_A": [[-5.71, 6.94, 7.5], [-3.8, 4.76, 7.66], [-3.8, 0.69, 7.93], [-5.71, 2.56, 7.79], [-3.81, 0.84, 10.47], [-5.71, 6.6, 10.4], [-5.71, 2.69, 10.44], [-3.81, 4.49, 10.54], [-5.71, 2.69, 13.1], [-3.81, 0.56, 13.2], [-3.81, 4.51, 13.2], [-5.71, 6.34, 13.3], [-3.81, 4.52, 15.84], [-5.71, 2.4, 15.94], [-5.71, 6.35, 15.94], [-3.81, 0.27, 16.04], [-5.71, 6.36, 18.58], [-3.81, 4.23, 18.68], [-3.81, 0.28, 18.68], [-5.71, 2.11, 18.78], [-3.79, 0.32, 21.32], [-5.7, 6.09, 21.42], [-5.71, 2.11, 21.41], [-3.78, 3.94, 21.49], [-5.75, 2.21, 24.09], [-7.7, 0.02, 24.05], [-7.63, 4.1, 23.91], [-5.71, 5.85, 24.27], [-1.9, 6.94, 7.5], [-11.42, 4.76, 7.66], [-11.42, 0.69, 7.93], [-1.91, 2.56, 7.79], [-11.42, 0.84, 10.47], [-1.9, 6.6, 10.4], [-1.9, 2.69, 10.44], [-0.0, 4.49, 10.54], [-1.9, 2.69, 13.1], [-0.0, 0.56, 13.2], [-0.0, 4.51, 13.2], [-1.9, 6.34, 13.3], [-0.0, 4.52, 15.84], [-1.9, 2.4, 15.94], [-1.9, 6.35, 15.94], [-0.0, 0.27, 16.04], [-1.9, 6.36, 18.58], [0.0, 4.23, 18.68], [-0.0, 0.28, 18.68], [-1.9, 2.11, 18.78], [-0.01, 0.31, 21.39], [-1.89, 6.1, 21.47], [-1.89, 2.11, 21.41], [-0.02, 3.96, 21.49], [-1.86, 2.24, 24.25], [-3.77, 0.03, 24.0], [-3.83, 4.06, 24.04], [-1.86, 5.81, 24.41], [-9.51, 6.94, 7.5], [-7.61, 4.76, 7.66], [-7.61, 0.69, 7.93], [-9.52, 2.56, 7.79], [-7.62, 0.84, 10.47], [-9.52, 6.6, 10.4], [-9.52, 2.69, 10.44], [-7.62, 4.49, 10.54], [-9.52, 2.69, 13.1], [-7.62, 0.56, 13.2], [-7.62, 4.51, 13.2], [-9.52, 6.34, 13.3], [-7.62, 4.52, 15.84], [-9.52, 2.4, 15.94], [-9.52, 6.35, 15.94], [-7.62, 0.27, 16.04], [-9.52, 6.36, 18.58], [-7.62, 4.23, 18.68], [-7.62, 0.28, 18.68], [-9.52, 2.11, 18.78], [-7.62, 0.3, 21.33], [-9.55, 6.1, 21.48], [-9.53, 2.1, 21.44], [-7.61, 3.96, 21.41], [-9.49, 2.22, 24.1], [-11.39, 0.06, 24.61], [-11.38, 4.07, 24.03], [-9.49, 5.73, 24.46], [-0.98, 0.06, 48.5], [-0.79, 4.01, 48.43], [-0.93, 2.02, 47.82], [-0.91, 6.0, 47.81], [-9.25, 0.1, 47.54], [-9.17, 4.01, 47.58], [-10.69, 1.8, 46.84], [-10.67, 6.2, 46.85], [-8.02, 5.62, 46.49], [-8.05, 2.34, 46.52], [-2.13, 5.87, 46.34], [-2.14, 2.15, 46.35], [-5.19, 6.19, 46.15], [-5.18, 1.8, 46.17], [-9.21, 0.06, 45.29], [-6.33, 4.03, 45.56], [-6.34, 0.06, 45.36], [-9.82, 4.0, 45.22], [-3.64, 6.0, 44.96], [-3.65, 2.01, 44.97], [-9.24, 5.94, 44.84], [-9.24, 2.08, 44.84], [-4.01, 4.01, 44.64], [-0.7, 0.06, 44.61], [-0.82, 4.01, 44.54], [-3.21, 0.05, 44.52], [-10.87, 6.18, 43.59], [-10.87, 1.82, 43.58], [-2.21, 2.39, 43.33], [-2.21, 5.61, 43.32], [-7.91, 2.25, 43.38], [-7.91, 5.76, 43.38], [-4.97, 1.71, 43.24], [-4.96, 6.3, 43.23], [-1.12, 0.05, 42.21], [-3.57, 4.0, 42.17], [-3.65, 0.06, 42.13], [-0.34, 4.0, 42.07], [-6.46, 2.03, 41.94], [-6.46, 5.98, 41.94], [-0.75, 2.03, 41.81], [-0.75, 5.98, 41.81], [-6.05, 4.01, 41.67], [-9.36, 0.06, 41.62], [-9.28, 4.01, 41.58], [-6.83, 0.05, 41.54], [-10.64, 1.77, 40.5], [-10.64, 6.25, 40.5], [-7.88, 5.62, 40.35], [-7.89, 2.39, 40.36], [-2.17, 5.78, 40.36], [-2.17, 2.23, 40.36], [-5.13, 6.24, 40.21], [-5.12, 1.76, 40.21], [-8.93, 0.06, 39.17], [-6.48, 4.01, 39.14], [-6.4, 0.05, 39.09], [-9.71, 4.01, 39.04], [-3.58, 5.98, 38.9], [-3.58, 2.03, 38.91], [-9.3, 5.98, 38.78], [-9.3, 2.03, 38.77], [-4.0, 4.01, 38.65], [-0.69, 0.05, 38.59], [-0.77, 4.01, 38.54], [-3.22, 0.06, 38.5], [-10.84, 6.24, 37.47], [-10.83, 1.76, 37.47], [-2.17, 2.4, 37.32], [-2.17, 5.62, 37.33], [-7.88, 2.22, 37.33], [-7.88, 5.78, 37.32], [-4.92, 1.77, 37.18], [-4.93, 6.25, 37.18], [-1.12, 0.05, 36.14], [-3.57, 4.0, 36.1], [-3.65, 0.06, 36.06], [-0.34, 4.0, 36.0], [-6.46, 2.03, 35.87], [-6.46, 5.98, 35.87], [-0.75, 2.03, 35.74], [-0.75, 5.98, 35.74], [-6.05, 4.01, 35.6], [-9.36, 0.06, 35.55], [-9.28, 4.01, 35.51], [-6.83, 0.05, 35.47], [-10.64, 1.77, 34.44], [-10.64, 6.25, 34.44], [-7.88, 5.62, 34.29], [-7.89, 2.39, 34.29], [-2.17, 5.78, 34.29], [-2.17, 2.23, 34.29], [-5.13, 6.24, 34.14], [-5.12, 1.76, 34.14], [-8.93, 0.06, 33.11], [-6.48, 4.01, 33.07], [-6.4, 0.05, 33.02], [-9.71, 4.01, 32.97], [-3.58, 5.98, 32.84], [-3.58, 2.03, 32.84], [-9.3, 5.98, 32.71], [-9.3, 2.03, 32.71], [-4.0, 4.01, 32.58], [-0.7, 0.05, 32.47], [-0.77, 4.01, 32.46], [-3.31, 0.06, 32.43], [-10.79, 6.31, 31.39], [-10.81, 1.71, 31.41], [-2.13, 2.38, 31.32], [-2.13, 5.64, 31.33], [-7.85, 2.26, 31.28], [-7.83, 5.76, 31.31], [-4.89, 1.84, 31.08], [-4.88, 6.15, 31.06], [-1.16, 0.05, 30.11], [-3.55, 4.02, 30.11], [-3.69, 0.05, 30.02], [-0.35, 4.0, 29.99], [-6.51, 2.06, 29.8], [-6.53, 5.93, 29.82], [-0.72, 2.01, 29.67], [-0.69, 6.0, 29.65], [-5.96, 4.0, 29.45], [-9.41, 0.03, 29.23], [-9.43, 3.9, 29.03], [-6.53, 0.05, 29.41], [-10.6, 1.82, 28.47], [-10.65, 6.3, 28.41], [-7.74, 5.72, 28.17], [-7.78, 2.38, 28.2], [-2.22, 5.83, 28.28], [-2.21, 2.15, 28.27], [-5.06, 6.18, 27.88], [-5.1, 1.81, 27.89], [-6.58, 4.03, 27.11], [-6.44, 7.86, 27.11], [-3.41, 5.99, 26.8], [-3.46, 1.99, 26.83], [-3.78, 3.98, 26.25], [-3.54, 0.05, 26.23]], "relaxed_positions_A": [[-5.71, 6.94, 7.5], [-3.8, 4.76, 7.66], [-3.8, 0.69, 7.93], [-5.71, 2.56, 7.79], [-3.81, 0.84, 10.47], [-5.71, 6.6, 10.4], [-5.71, 2.69, 10.44], [-3.81, 4.49, 10.54], [-5.71, 2.69, 13.1], [-3.81, 0.56, 13.2], [-3.81, 4.51, 13.2], [-5.71, 6.34, 13.3], [-3.81, 4.52, 15.84], [-5.71, 2.4, 15.94], [-5.71, 6.35, 15.94], [-3.81, 0.27, 16.04], [-5.71, 6.36, 18.58], [-3.81, 4.23, 18.68], [-3.81, 0.28, 18.68], [-5.71, 2.11, 18.78], [-3.8, 0.3, 21.31], [-5.69, 6.07, 21.44], [-5.7, 2.11, 21.43], [-3.77, 3.94, 21.48], [-5.72, 2.16, 24.08], [-7.71, 0.0, 24.05], [-7.62, 4.04, 23.93], [-5.69, 5.81, 24.28], [-1.9, 6.94, 7.5], [-11.42, 4.76, 7.66], [-11.42, 0.69, 7.93], [-1.91, 2.56, 7.79], [-11.42, 0.84, 10.47], [-1.9, 6.6, 10.4], [-1.9, 2.69, 10.44], [0.0, 4.49, 10.54], [-1.9, 2.69, 13.1], [0.0, 0.56, 13.2], [0.0, 4.51, 13.2], [-1.9, 6.34, 13.3], [0.0, 4.52, 15.84], [-1.9, 2.4, 15.94], [-1.9, 6.35, 15.94], [0.0, 0.27, 16.04], [-1.9, 6.36, 18.58], [0.0, 4.23, 18.68], [0.0, 0.28, 18.68], [-1.9, 2.11, 18.78], [-0.0, 0.3, 21.32], [-1.85, 6.1, 21.53], [-1.88, 2.09, 21.44], [-0.01, 3.95, 21.49], [-1.88, 2.2, 24.19], [-3.7, -0.01, 23.99], [-3.78, 4.02, 24.05], [-1.81, 5.78, 24.47], [-9.51, 6.94, 7.5], [-7.61, 4.76, 7.66], [-7.61, 0.69, 7.93], [-9.52, 2.56, 7.79], [-7.62, 0.84, 10.47], [-9.52, 6.6, 10.4], [-9.52, 2.69, 10.44], [-7.62, 4.49, 10.54], [-9.52, 2.69, 13.1], [-7.62, 0.56, 13.2], [-7.62, 4.51, 13.2], [-9.52, 6.34, 13.3], [-7.62, 4.52, 15.84], [-9.52, 2.4, 15.94], [-9.52, 6.35, 15.94], [-7.62, 0.27, 16.04], [-9.52, 6.36, 18.58], [-7.62, 4.23, 18.68], [-7.62, 0.28, 18.68], [-9.52, 2.11, 18.78], [-7.61, 0.29, 21.32], [-9.56, 6.11, 21.55], [-9.53, 2.08, 21.45], [-7.61, 3.95, 21.41], [-9.48, 2.2, 24.1], [-11.21, -0.64, 26.24], [-11.38, 4.01, 24.04], [-9.47, 5.68, 24.49], [-1.03, 0.01, 48.49], [-0.84, 3.96, 48.42], [-0.98, 1.98, 47.8], [-0.97, 5.96, 47.79], [-9.3, 0.05, 47.52], [-9.22, 3.97, 47.56], [-10.74, 1.76, 46.83], [-10.72, 6.16, 46.84], [-8.07, 5.58, 46.48], [-8.1, 2.3, 46.5], [-2.18, 5.83, 46.33], [-2.2, 2.11, 46.34], [-5.24, 6.14, 46.14], [-5.23, 1.75, 46.15], [-9.26, 0.01, 45.27], [-6.39, 3.98, 45.55], [-6.39, 0.01, 45.35], [-9.87, 3.96, 45.2], [-3.69, 5.96, 44.94], [-3.7, 1.97, 44.95], [-9.3, 5.89, 44.83], [-9.3, 2.03, 44.82], [-4.06, 3.96, 44.62], [-0.75, 0.01, 44.6], [-0.87, 3.96, 44.52], [-3.26, 0.01, 44.5], [-10.93, 6.14, 43.57], [-10.92, 1.77, 43.56], [-2.26, 2.34, 43.31], [-2.26, 5.57, 43.31], [-7.97, 2.21, 43.36], [-7.96, 5.71, 43.37], [-5.02, 1.66, 43.22], [-5.01, 6.26, 43.22], [-1.17, 0.01, 42.19], [-3.62, 3.96, 42.15], [-3.7, 0.02, 42.11], [-0.39, 3.96, 42.05], [-6.52, 1.99, 41.92], [-6.52, 5.94, 41.92], [-0.8, 1.98, 41.8], [-0.8, 5.93, 41.79], [-6.11, 3.96, 41.65], [-9.41, 0.02, 41.6], [-9.33, 3.96, 41.56], [-6.88, 0.01, 41.52], [-10.69, 1.73, 40.49], [-10.69, 6.21, 40.49], [-7.93, 5.57, 40.34], [-7.94, 2.35, 40.34], [-2.22, 5.74, 40.34], [-2.22, 2.18, 40.34], [-5.18, 6.2, 40.19], [-5.17, 1.72, 40.19], [-8.98, 0.01, 39.16], [-6.53, 3.97, 39.12], [-6.45, 0.01, 39.07], [-9.76, 3.96, 39.02], [-3.64, 5.94, 38.89], [-3.64, 1.99, 38.89], [-9.35, 5.94, 38.76], [-9.35, 1.99, 38.76], [-4.05, 3.96, 38.63], [-0.74, 0.0, 38.57], [-0.82, 3.97, 38.53], [-3.27, 0.01, 38.49], [-10.89, 6.19, 37.46], [-10.88, 1.71, 37.45], [-2.22, 2.35, 37.3], [-2.22, 5.57, 37.31], [-7.93, 2.18, 37.31], [-7.94, 5.74, 37.3], [-4.97, 1.73, 37.16], [-4.98, 6.2, 37.16], [-1.17, 0.01, 36.13], [-3.62, 3.96, 36.08], [-3.7, 0.02, 36.04], [-0.39, 3.96, 35.99], [-6.52, 1.99, 35.85], [-6.52, 5.94, 35.85], [-0.8, 1.98, 35.73], [-0.8, 5.93, 35.73], [-6.11, 3.96, 35.59], [-9.41, 0.02, 35.54], [-9.33, 3.96, 35.5], [-6.88, 0.01, 35.46], [-10.69, 1.73, 34.42], [-10.69, 6.21, 34.42], [-7.93, 5.57, 34.27], [-7.94, 2.35, 34.28], [-2.22, 5.74, 34.28], [-2.22, 2.18, 34.28], [-5.18, 6.2, 34.12], [-5.17, 1.72, 34.13], [-8.98, 0.01, 33.09], [-6.53, 3.97, 33.05], [-6.45, 0.01, 33.01], [-9.76, 3.96, 32.95], [-3.64, 5.94, 32.82], [-3.64, 1.99, 32.82], [-9.35, 5.94, 32.69], [-9.35, 1.99, 32.69], [-4.05, 3.96, 32.56], [-0.77, -0.01, 32.47], [-0.85, 3.95, 32.48], [-3.39, 0.01, 32.37], [-10.77, 6.32, 31.28], [-10.88, 1.66, 31.4], [-2.18, 2.35, 31.31], [-2.15, 5.59, 31.32], [-7.97, 2.26, 31.17], [-7.85, 5.71, 31.33], [-4.94, 1.84, 31.04], [-4.9, 6.07, 31.0], [-1.26, 0.0, 30.12], [-3.62, 3.99, 30.1], [-3.75, -0.0, 29.98], [-0.4, 3.95, 29.94], [-6.54, 1.99, 29.78], [-6.58, 5.87, 29.83], [-0.82, 1.95, 29.67], [-0.75, 5.94, 29.63], [-6.06, 3.96, 29.41], [-9.48, -0.09, 29.44], [-9.44, 3.64, 29.11], [-6.54, -0.01, 29.42], [-10.61, 1.72, 28.54], [-10.82, 6.48, 28.3], [-7.77, 5.78, 28.13], [-7.84, 2.28, 28.17], [-2.27, 5.79, 28.26], [-2.25, 2.08, 28.23], [-5.12, 6.11, 27.86], [-5.16, 1.8, 27.89], [-6.62, 3.93, 27.11], [-6.64, 7.65, 27.12], [-3.48, 5.94, 26.78], [-3.55, 1.93, 26.82], [-3.82, 3.92, 26.24], [-3.54, -0.01, 26.22]], "largest_force_eV_per_A": 0.074}, "notes_on_the_results": {"warnings": ["In the slab of PbZrO₃, the elements' potentials have shifted from the bulk's by amounts that differ by 0.36 eV, and their mean places its edges.", "PbZrO₃'s bare levels, and so the dipole, are those of its partly filled plane, and may be far from a real surface's. So may the line-up, where the crystals hardly bond.", "The joined cell has rearranged, moving an atom of Na in NaInS₂ by 2.2 Å, and another search could end elsewhere.", "The crystals have begun to react or mix, and the values include that. These atoms have lost at least half of their shortest bonds to their own crystal, and are bonded to the other: 1 Na of NaInS₂ (from S to O)."]}, "run_times": ["structure search with the learned potential PET-MAD and D3 (224 atoms): 1,108 s on 16 vCPUs (AMD EPYC).", "r²SCAN+rVV10 potentials and edges of a bulk crystal in our DFT code, 2 runs (4 to 40 atoms): 4 to 16 s each on 16 vCPUs (AMD EPYC, Intel Xeon).", "HSE06 band edges of a bulk crystal in our DFT code (4 atoms): 7 s on 16 vCPUs (AMD EPYC).", "HSE06 band edges of a bulk crystal in our DFT code (40 atoms): 50 s on 60 vCPUs (AMD EPYC).", "r²SCAN+rVV10 relaxation of a slab in our DFT code, 5 runs (84 to 224 atoms): 25 to 2,131 s each on 16 vCPUs (AMD EPYC, Intel Xeon).", "r²SCAN+rVV10 single point of a slab in our DFT code, 5 runs (84 to 224 atoms): 29 to 504 s each on 16 vCPUs (AMD EPYC, Intel Xeon)."]}